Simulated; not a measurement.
{"formula": "Fr2LiPS4", "space_group": "Fddd", "property": "effective masses", "method": {"name": "r²SCAN+rVV10 without spin–orbit coupling or phonons, as the bare bands' conductivity masses, averaged over each edge's carriers at 300 K", "program": "The DFT code and BoltzTraP2 26.3.1"}, "notes": ["A carrier's mass is the harmonic mean over directions.", "The distance to the next band is the least at one k-point, among the states within 0.1 eV of the edge.", "The remaining notes are on the crystal's structure and ground state.", "Nearly all the compounds of Fr from which the hull is built are copies of like elements' compounds, so a missing competing phase is likelier than usual.", "The gap in r²SCAN+rVV10 is typically 20 to 30% too narrow, by our tests."], "caution": "Some of these results are doubtful; see the notes after them.", "values": {"electron_mass_mₑ": 0.92, "electron_masses_by_direction_mₑ": {"along b": 0.7, "along a": 0.88, "along c": 1.5}, "electron_density_of_states_mass_mₑ": 0.93, "effective_density_of_conduction_states_at_300_K_per_cm3": 2.2e+19, "conduction_bottom_at": "Γ", "distance_to_the_next_conduction_band_eV": 0.09, "hole_mass_mₑ": 3.2, "hole_masses_by_direction_mₑ": {"along b": 2.4, "along a": 2.5, "along c": 9.4}, "hole_density_of_states_mass_mₑ": 3.8, "effective_density_of_valence_states_at_300_K_per_cm3": 1.9e+20, "valence_top_at": "Γ", "distance_to_the_next_valence_band_eV": 0.0}, "structure": {"origin_choice": 2, "cell": {"a": 5.835, "b": 13.559, "c": 24.576}, "sites": [["Fr", "16g", 0.125, 0.125, 0.3006], ["Li", "8a", 0.125, 0.125, 0.125], ["P", "8b", 0.125, 0.125, 0.625], ["S", "32h", 0.0821, 0.2888, 0.8271]], "relaxed_in": "r²SCAN+rVV10", "starting_structure": "a guess, made by putting other elements into another crystal's structure, with its cell estimated from like compounds, by learned potentials and a fit to DFT's volumes"}, "ground_state": {"method": "r²SCAN+rVV10", "program": "dft", "energy_above_hull_meV_per_atom": 0, "magnetic_order": "none"}, "notes_on_the_results": {"on_the_method": {"known_error": "We have no test on bands as narrow as its holes', whose masses depend strongly on the functional, and whose real carriers often hop as small polarons, while in our tests the electrons' masses of 12 semiconductors were 8% off HSE06's."}}, "run_times": {"this_property": ["r²SCAN+rVV10 single point with band energies, 5 runs (16 atoms, 20 k-points): from 9 s (bands at 40 k-points) to 2.0 min (bands at 320 k-points) on 16 vCPUs, summing to 5.6 min.", "BoltzTraP2, band interpolation and Boltzmann transport (16 atoms, 8 bands, 368 irreducible k-points): 5 s on 4 vCPUs (AMD EPYC).", "Together these used 89 vCPU-minutes."]}}